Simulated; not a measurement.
{"formula": "CmSI", "space_group": "R-3m", "property": "altermagnetism and spin splitting", "method": {"name": "r²SCAN+rVV10", "program": "dft", "known_error": "Its classing of a given order agreed with a second analysis for all 137 antiferromagnets in our tests, so it is as sure as the calculated order and structure."}, "notes": ["These values belong to the calculated collinear order, which may well not be the real one, and another order would have others.", "The values leave out spin–orbit coupling.", "The remaining notes are on the crystal's structure and ground state.", "Nearly all the compounds of Cm from which the hull is built are copies of like elements' compounds, so a missing competing phase is likelier than usual.", "The gap in r²SCAN+rVV10 is typically 20 to 30% too narrow, by our tests.", "With spin–orbit coupling a gap in r²SCAN+rVV10 is usually too narrow, so it needn't be nearer the real one than the gap without.", "r²SCAN+rVV10 can choose the wrong magnetic order, or give one to a crystal that really has none."], "values": {"is_altermagnet": false, "largest_spin_moment_within_a_sphere_μB": 6.68}, "structure": {"cell": {"a": 4.546, "c": 32.693}, "sites": [["Cm", "6c", 0, 0, 0.1118], ["S", "6c", 0, 0, 0.1981], ["I", "6c", 0, 0, 0.3841]], "relaxed_in": "r²SCAN+rVV10", "starting_structure": "a guess, made by putting other elements into another crystal's structure, with its cell estimated from like compounds, by learned potentials and a fit to DFT's volumes"}, "ground_state": {"method": "r²SCAN+rVV10", "program": "dft", "energy_above_hull_meV_per_atom": 0, "magnetic_order": "antiferromagnetic"}, "notes_on_the_results": {"notes": ["In the calculated order, spins are opposed in 1/3 of the Cm–Cm pairs at 4.45 Å and in 2/3 at 4.55 Å. The real crystal's pattern can be another.", "It isn't an altermagnet, since a translation takes one spin's atoms to the other's, which makes the two spins' bands the same at every k-point. None of the orders that were searched is one."]}}